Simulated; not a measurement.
{"series": "The 180° wall on (100), with the tetragonal pattern reversed and the polar layers in register, moving so that the threefold oxygens pass through the cations' plane, into the next tetrahedron along c, in ZrO₂, on its own relaxed lattice, with a defect at (0, 0, 0) of the non-polar parent's cell, in a supercell of 192 sites", "what_changes": "the defect", "about": "These values are gathered from the members' own records, and the series may have further members that aren't given here. A pair of members is compared in the methods that have both. The methods disagree on it if two put it in opposite orders, each by more than any stated margin, and it's otherwise too close to tell if one is within that margin. Signs are counted likewise. A percentage is null where the mean size is within the margin. Agreement between methods doesn't show that they're right.", "quantities": [{"quantity": "the defect's binding energy to the wall, in eV", "methods_and_checks": ["Plane-wave PAW DFT at 0 K in the DFT code. The structures are r²SCAN+rVV10's, and the other methods are single points on those, scaled to their own lattices. No measured binding energy was found. In cells of 1.5 to 2.25 times the area, those of 54 cases in wurtzites changed on average by 7% of their mean size (one more took another form), three in PbTiO₃ by 27% and nine in HfO₂ by 23%."], "members": [{"member": "Al in place of Zr, with a charge of −1", "note": "From 3 of its places all or part of the flat wall leant or moved, as it relaxed or in the search for lower forms. At its lowest place the wall is partway through a step. Holding it there costs more for a larger area, so the binding depends on the defects' spacing.", "r²SCAN+rVV10": 0.249, "r²SCAN": 0.225, "PBEsol": 0.234, "LDA": 0.3, "HSE06": 0.219}, {"member": "Gd in place of Zr, with a charge of −1", "r²SCAN+rVV10": 0.166, "r²SCAN": 0.163, "PBEsol": 0.147, "LDA": 0.157, "HSE06": 0.17}, {"member": "Hf in place of Zr, neutral", "r²SCAN+rVV10": 0.004, "r²SCAN": 0.004, "PBEsol": 0.003, "LDA": 0.002, "HSE06": 0.004}, {"member": "La in place of Zr, with a charge of −1", "r²SCAN+rVV10": 0.368, "r²SCAN": 0.365, "PBEsol": 0.334, "LDA": 0.359, "HSE06": 0.369}, {"member": "Si in place of Zr, neutral", "note": "Deep in A the defect shifted 1 of the rows beside it by over a third of a reversal. Deep in B the defect shifted 1 of the rows beside it by over a third of a reversal. The defect's own distortion blurs where the wall lies, so the wall's places are only numbered, as the bands join them. A wall can slide as it relaxes, and several starts can end as one, so the numbered places needn't be those where it was put, nor evenly spaced. By symmetry the defect's site is alike in both domains, so the 0.03 eV between them comes from the cell's size, the walls' potential or a missed form.", "r²SCAN+rVV10": -0.113, "r²SCAN": -0.093, "PBEsol": -0.065, "LDA": -0.135, "HSE06": -0.065}, {"member": "Y in place of Zr, with a charge of −1", "r²SCAN+rVV10": 0.096, "r²SCAN": 0.093, "PBEsol": 0.088, "LDA": 0.098, "HSE06": 0.096}], "agreement": {"margin": 0.02, "all methods": {"on_each_member's_sign": {"agree": 5, "disagree": 0, "too_close_to_tell": 1}, "on_each_pair's_order": {"agree": 15, "disagree": 0}}, "r²SCAN against r²SCAN+rVV10": {"on_each_member's_sign": {"agree": 5, "disagree": 0, "too_close_to_tell": 1}, "on_each_pair's_order": {"agree": 15, "disagree": 0}, "mean_difference": -0.00217, "mean_absolute_difference_as_percent_of_the_mean_size": 5.3, "mean_absolute_difference_in_changes_between_members_as_percent_of_their_mean_size": 7.1}, "PBEsol against r²SCAN+rVV10": {"on_each_member's_sign": {"agree": 5, "disagree": 0, "too_close_to_tell": 1}, "on_each_pair's_order": {"agree": 15, "disagree": 0}, "mean_difference": -0.00483, "mean_absolute_difference_as_percent_of_the_mean_size": 12.6, "mean_absolute_difference_in_changes_between_members_as_percent_of_their_mean_size": 14.7}, "LDA against r²SCAN+rVV10": {"on_each_member's_sign": {"agree": 5, "disagree": 0, "too_close_to_tell": 1}, "on_each_pair's_order": {"agree": 15, "disagree": 0}, "mean_difference": 0.00183, "mean_absolute_difference_as_percent_of_the_mean_size": 9.5, "mean_absolute_difference_in_changes_between_members_as_percent_of_their_mean_size": 12.6}, "HSE06 against r²SCAN+rVV10": {"on_each_member's_sign": {"agree": 5, "disagree": 0, "too_close_to_tell": 1}, "on_each_pair's_order": {"agree": 15, "disagree": 0}, "mean_difference": 0.00383, "mean_absolute_difference_as_percent_of_the_mean_size": 8.3, "mean_absolute_difference_in_changes_between_members_as_percent_of_their_mean_size": 12.6}}}, {"quantity": "the highest climb to pass the defect, in the harder direction, less the clean wall's barrier, in eV", "methods_and_checks": ["Plane-wave PAW DFT at 0 K in the DFT code. The structures are r²SCAN+rVV10's, and the other methods are single points on those, scaled to their own lattices. These barriers are for a periodic cell, and none has been checked against a measurement. In AlN eight defects' effects on one changed by 100% of their mean size, on average, in a cell of twice the area."], "members": [{"member": "Al in place of Zr, with a charge of −1", "note": "From 3 of its places all or part of the flat wall leant or moved, as it relaxed or in the search for lower forms. At its lowest place the wall is partway through a step. Holding it there costs more for a larger area, so the binding depends on the defects' spacing.", "r²SCAN+rVV10": 0.402, "r²SCAN": 0.391, "PBEsol": 0.413, "LDA": 0.463, "HSE06": 0.398}, {"member": "Gd in place of Zr, with a charge of −1", "r²SCAN+rVV10": 0.201, "r²SCAN": 0.198, "PBEsol": 0.182, "LDA": 0.191, "HSE06": 0.207}, {"member": "Hf in place of Zr, neutral", "r²SCAN+rVV10": 0.056, "r²SCAN": 0.054, "PBEsol": 0.044, "LDA": 0.046, "HSE06": 0.044}, {"member": "La in place of Zr, with a charge of −1", "r²SCAN+rVV10": 0.431, "r²SCAN": 0.429, "PBEsol": 0.392, "LDA": 0.416, "HSE06": 0.44}, {"member": "Si in place of Zr, neutral", "note": "Deep in A the defect shifted 1 of the rows beside it by over a third of a reversal. Deep in B the defect shifted 1 of the rows beside it by over a third of a reversal. The defect's own distortion blurs where the wall lies, so the wall's places are only numbered, as the bands join them. A wall can slide as it relaxes, and several starts can end as one, so the numbered places needn't be those where it was put, nor evenly spaced. By symmetry the defect's site is alike in both domains, so the 0.03 eV between them comes from the cell's size, the walls' potential or a missed form. Band 4 has a well on its way. Between its images the highest climbs, upwards and downwards, are 0.60 and 0.71 eV in r²SCAN+rVV10, while the other values count only its top and its ends.", "r²SCAN+rVV10": 0.751, "r²SCAN": 0.837, "PBEsol": 0.607, "LDA": 0.621, "HSE06": 0.813}, {"member": "Y in place of Zr, with a charge of −1", "r²SCAN+rVV10": 0.136, "r²SCAN": 0.133, "PBEsol": 0.128, "LDA": 0.137, "HSE06": 0.137}], "agreement": {"margin": 0.02, "all methods": {"on_each_member's_sign": {"agree": 6, "disagree": 0}, "on_each_pair's_order": {"agree": 14, "disagree": 1}}, "r²SCAN against r²SCAN+rVV10": {"on_each_member's_sign": {"agree": 6, "disagree": 0}, "on_each_pair's_order": {"agree": 15, "disagree": 0}, "mean_difference": 0.0108, "mean_absolute_difference_as_percent_of_the_mean_size": 5.4, "mean_absolute_difference_in_changes_between_members_as_percent_of_their_mean_size": 10.7}, "PBEsol against r²SCAN+rVV10": {"on_each_member's_sign": {"agree": 6, "disagree": 0}, "on_each_pair's_order": {"agree": 14, "disagree": 1}, "mean_difference": -0.0352, "mean_absolute_difference_as_percent_of_the_mean_size": 11.8, "mean_absolute_difference_in_changes_between_members_as_percent_of_their_mean_size": 19.2}, "LDA against r²SCAN+rVV10": {"on_each_member's_sign": {"agree": 6, "disagree": 0}, "on_each_pair's_order": {"agree": 14, "disagree": 1}, "mean_difference": -0.0172, "mean_absolute_difference_as_percent_of_the_mean_size": 11.5, "mean_absolute_difference_in_changes_between_members_as_percent_of_their_mean_size": 22.0}, "HSE06 against r²SCAN+rVV10": {"on_each_member's_sign": {"agree": 6, "disagree": 0}, "on_each_pair's_order": {"agree": 15, "disagree": 0}, "mean_difference": 0.0103, "mean_absolute_difference_as_percent_of_the_mean_size": 4.8, "mean_absolute_difference_in_changes_between_members_as_percent_of_their_mean_size": 9.1}}}, {"quantity": "the barrier of the step through the defect, as the mean of its two directions, less the clean wall's, in eV", "methods_and_checks": ["Plane-wave PAW DFT at 0 K in the DFT code. The structures are r²SCAN+rVV10's, and the other methods are single points on those, scaled to their own lattices. These barriers are for a periodic cell, and none has been checked against a measurement. In AlN eight defects' effects on one changed by 100% of their mean size, on average, in a cell of twice the area."], "members": [{"member": "Gd in place of Zr, with a charge of −1", "r²SCAN+rVV10": 0.025, "r²SCAN": 0.039, "PBEsol": 0.015, "LDA": -0.005, "HSE06": 0.044}, {"member": "Hf in place of Zr, neutral", "r²SCAN+rVV10": 0.03, "r²SCAN": 0.027, "PBEsol": 0.023, "LDA": 0.024, "HSE06": 0.022}, {"member": "La in place of Zr, with a charge of −1", "r²SCAN+rVV10": 0.057, "r²SCAN": 0.078, "PBEsol": 0.045, "LDA": 0.019, "HSE06": 0.089}, {"member": "Y in place of Zr, with a charge of −1", "r²SCAN+rVV10": 0.02, "r²SCAN": 0.03, "PBEsol": 0.012, "LDA": -0.005, "HSE06": 0.034}], "agreement": {"margin": 0.02, "all methods": {"on_each_member's_sign": {"agree": 1, "disagree": 0, "too_close_to_tell": 3}, "on_each_pair's_order": {"agree": 2, "disagree": 1, "too_close_to_tell": 3}}, "r²SCAN against r²SCAN+rVV10": {"on_each_member's_sign": {"agree": 3, "disagree": 0, "too_close_to_tell": 1}, "on_each_pair's_order": {"agree": 3, "disagree": 0, "too_close_to_tell": 3}, "mean_difference": 0.0105, "mean_absolute_difference_as_percent_of_the_mean_size": 36.4, "mean_absolute_difference_in_changes_between_members_as_percent_of_their_mean_size": null}, "PBEsol against r²SCAN+rVV10": {"on_each_member's_sign": {"agree": 2, "disagree": 0, "too_close_to_tell": 2}, "on_each_pair's_order": {"agree": 3, "disagree": 0, "too_close_to_tell": 3}, "mean_difference": -0.00925, "mean_absolute_difference_as_percent_of_the_mean_size": 28.0, "mean_absolute_difference_in_changes_between_members_as_percent_of_their_mean_size": null}, "LDA against r²SCAN+rVV10": {"on_each_member's_sign": {"agree": 1, "disagree": 0, "too_close_to_tell": 3}, "on_each_pair's_order": {"agree": 2, "disagree": 0, "too_close_to_tell": 4}, "mean_difference": -0.0248, "mean_absolute_difference_as_percent_of_the_mean_size": 75.0, "mean_absolute_difference_in_changes_between_members_as_percent_of_their_mean_size": null}, "HSE06 against r²SCAN+rVV10": {"on_each_member's_sign": {"agree": 3, "disagree": 0, "too_close_to_tell": 1}, "on_each_pair's_order": {"agree": 3, "disagree": 0, "too_close_to_tell": 3}, "mean_difference": 0.0142, "mean_absolute_difference_as_percent_of_the_mean_size": 55.3, "mean_absolute_difference_in_changes_between_members_as_percent_of_their_mean_size": null}}}]}